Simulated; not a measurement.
{"formula": "Cs4PbMg3F12", "space_group": "R-3m", "property": "Bader charges", "method": {"name": "r²SCAN, with Bader's analysis of the density", "program": "our DFT code", "known_error": "In our tests on over 100 crystals, our DFT code's and VASP's mean charges of an element differed by 0.01 e in the median, and by about 0.3 e at most, in perchlorates, where our DFT code's match a calculation with all the electrons."}, "notes": ["A Bader charge is not an oxidation state: in a salt it's usually smaller, and in an alloy it also counts how the atoms share the space.", "Our own script averages the atoms' charges, and gives any maximum of the density on a bond between two like atoms of a non-metal or metalloid to those atoms.", "The values leave out spin–orbit coupling.", "The remaining notes are on the crystal's structure and ground state.", "Without spin–orbit coupling, the gap in r²SCAN of a halide of Tl or Pb is typically about 10% too narrow.", "With spin–orbit coupling a gap in r²SCAN is usually too narrow, so it needn't be nearer the real one than the gap without."], "structure": {"cell": {"a": 6.347, "c": 30.641}, "sites": [["Cs", "6c", 0, 0, 0.1321], ["Cs", "6c", 0, 0, 0.282], ["Pb", "3a", 0, 0, 0], ["Mg", "3b", 0, 0, 0.5], ["Mg", "6c", 0, 0, 0.412], ["F", "18h", 0.1369, 0.8631, 0.4578], ["F", "18h", 0.1514, 0.8486, 0.6213]], "relaxed_in": "r²SCAN", "starting_structure": "a guess, made by putting other elements into another crystal's structure, and relaxing or resizing it with learned potentials"}, "values": {"mean_charges_e": {"Cs": 0.92, "Pb": 1.6, "Mg": 1.78, "F": -0.89}, "mean_basin_volumes_Å3": {"Cs": 33.5, "Pb": 20.6, "Mg": 4.5, "F": 15.7}}, "ground_state": {"method": "r²SCAN", "program": "our DFT code", "energy_above_hull_meV_per_atom": 0, "magnetic_order": "none"}, "run_times": {"this_property": ["Our DFT code, r²SCAN single point with Bader charges (20 atoms, 108 k-points): 23 s on 4 vCPUs (Intel Xeon)."]}}